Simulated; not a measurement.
{"formula": "AlTiVO6", "space_group": "P4_2nm", "property": "elastic stiffness", "method": {"name": "r²SCAN, from the stresses under small strains with the atoms relaxed, at 0 K", "program": "dft", "known_error": "In our tests of r²SCAN on semiconductors and insulators without moments, the bulk modulus was typically 6% from the measured one (167 crystals), and the shear modulus 4%, mostly too high (57)."}, "notes": ["The remaining notes are on the crystal's structure and ground state.", "The gap in r²SCAN is typically 20 to 30% too narrow, by our tests."], "caution": "Some of these results are doubtful; see the notes after them.", "structure": {"cell": {"a": 4.503, "c": 8.572}, "sites": [["Al", "2a", 0, 0, 0], ["Ti", "2a", 0, 0, 0.3281], ["V", "2a", 0, 0, 0.6637], ["O", "4c", 0.1987, 0.1987, 0.1665], ["O", "4c", 0.1911, 0.1911, 0.8356], ["O", "4c", 0.1971, 0.1971, 0.5141]], "relaxed_in": "r²SCAN", "starting_structure": "a guess, made by putting other elements into a known structure and scaling its cell"}, "values": {"bulk_modulus_GPa": null, "shear_modulus_GPa": null, "young_modulus_GPa": null, "poisson_ratio": null, "elastically_stable": null, "elastic_constants_GPa": null, "density_g_per_cm3": 4.24}, "ground_state": {"method": "r²SCAN", "program": "dft", "energy_above_hull_meV_per_atom": 76, "magnetic_order": "none"}, "notes_on_the_results": {"notes": ["A strain of about 1% moves atoms by up to 0.26 Å, and that cell ends about 17 meV per atom below the relaxed crystal. So the crystal is unstable, or only a small barrier keeps it from a lower structure, and there are no reliable elastic constants. Atoms of the site V move furthest, one of them roughly along b, under the strain ε₂ = +1%, ε₅ = −1.5% (x along a and y in the plane of a and b).", "A linear fit to the stresses all the same gives, in GPa, C₁₁ = 238, C₁₂ = 150, C₁₃ = 141, C₃₃ = 481, C₄₄ = 77.3, C₆₆ = 223 (atoms relaxed under strains of about 1%, x along a and y in the plane of a and b). Hill's mean of those gives a bulk modulus of 194 GPa and a shear modulus of 96.1 GPa. These numbers may be far off, and don't count as results.", "That fit includes the lower structure's stress, so its numbers aren't this crystal's."]}, "run_times": {"this_property": ["r²SCAN relaxation in a fixed cell for the elastic constants, 4 runs (18 atoms, 100 k-points): from 12 s (6 steps) to 33 s (9 steps) on 16 vCPUs (AMD EPYC), summing to 90 s."]}}